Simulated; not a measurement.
{"property": "how strain changes a point defect's energies", "host": "β-Si3N4", "formula": "Si3N4", "defect": "O on a site of N", "symbol": "O_N", "method": "Plane-wave PAW DFT, in a supercell of 168 sites with one k-point away from Γ, Gaussian smearing of 0.01 eV and no symmetry, at 0 K and without vibrations, dispersion or spin–orbit coupling. Each charge starts from its own lowest site, structure and spin, which a search of many sites, rebonded shapes and random moves had found in r²SCAN and HSE06, without strain and with an older build. HSE06 relaxed the atoms to 0.005 eV/Å without strain, and to 0.01 at each strain of the series. DD-r²SCAN and r²SCAN each moved the atoms again, without strain. Each method has its own lattice and elastic constants, and its cutoff's middle is 510 eV in HSE06, 570 eV in DD-r²SCAN and 570 eV in r²SCAN. DD-r²SCAN is a dielectric-dependent global hybrid on r²SCAN, whose 24.8% of exact exchange is the inverse of r²SCAN's optical permittivity. Each relaxed cell was searched for lower electronic states. A strained one starts from the unstrained structure and magnetic order, so another form may come lower under strain. Dipoles come from the stress less the perfect supercell's, averaged over the defect's own symmetry. Charged formation energies have Kumagai and Oba's correction, with r²SCAN's static permittivity and its slope in the strain. Their dipoles take the band edge's own slope, in place of the program's estimated offset.", "known_error": "Against measurements, and as a share of their mean size, HSE06 missed the volumes of 12 dopants in Si, Ge, GaAs and diamond by 20% on average, the pressure shifts of 16 levels in Si, Ge, GaAs and InP by 19%, and the traceless dipoles of 6 defects in Si and diamond by 26%, with every clear sign right. Most of those levels' shifts are largely the band's own. No other host was checked, and so no oxide or nitride.", "definitions": "Strain and stress are positive in tension. The conventional cell's a lies along x and its b in the plane of x and y, and tensors are listed as xx, yy, zz, yz, xz and xy. The elastic dipole is minus the formation energy's slope in the strain, with the atoms' chemical potentials fixed. The relaxation volume is that energy's slope in the pressure, where 1 Å³ is 6.24 meV/GPa. It's the crystal's change of volume at a fixed number of sites. An atom's listed neighbours are only its nearest, and may leave out bonds that are over about a tenth longer. A charged defect's values depend on where its electrons go, and have the Fermi level tied to the valence band's top unless they name the conduction band. Where a strain splits either edge, dipoles and slopes take its mean, while the series takes the highest valence state and the lowest conduction one. Under biaxial strain the crystal is a film on the named plane with a free face, and under uniaxial stress a bar along the named direction with free sides, both by linear elasticity. Slopes are for the printed orientation under each equivalent plane or direction. The series takes at each sign the one that lowers the energy most, as if the defect could turn. Each charge is oriented and turned by itself, so the difference of two charges' printed slopes needn't be a level's. The values hold only for the printed form and its copies under the host's symmetry. Any form on an unlike site or along an unlike bond wasn't strained, though it can lie close in energy and have slopes of the other sign.", "notes": ["At the charge -1: The search had doubts of its own about this state, such as a rearranged host or a poor fit to a point charge.", "By the search it can also take the charge -3, at which it wasn't strained."], "host_crystal": {"space_group": "P6_3/m", "a_b_c_Å": {"HSE06": [7.598, 7.598, 2.903], "DD-r²SCAN": [7.566, 7.566, 2.892], "r²SCAN": [7.605, 7.605, 2.906]}, "volume_per_atom_Å3": {"HSE06": 10.36, "DD-r²SCAN": 10.24, "r²SCAN": 10.4}, "bulk_modulus_GPa": {"HSE06": 257, "DD-r²SCAN": 269, "r²SCAN": 254}, "elastic_constants_in_HSE06_GPa": {"C11": 439, "C12": 199, "C13": 116, "C33": 571, "C44": 109, "C66": 120}, "band_gap_eV": {"HSE06": 5.78, "DD-r²SCAN": 7.01, "r²SCAN": 4.99}, "gap_under_pressure_meV_per_GPa": {"HSE06": 13.8, "DD-r²SCAN": 14.1, "r²SCAN": 14.4}, "dipole_to_add_per_unit_charge_for_the_conduction_band_in_HSE06_eV": [-4.3, -4.3, 21.1, 0.0, 0.0, 0.0]}, "states": [{"charge": 1, "net_spin_μB": 0, "structure_in_HSE06": {"point_group_within_0.1_Å": "-6", "in_words": "One O has 3 Si at 1.79 Å, and lies on a site of N, which in the perfect crystal has 3 neighbours at a mean 1.73 Å.", "nearest_atoms_Å": ["O 0.00 0.00 0.00", "Si -0.22 -1.78 0.00", "Si -1.43 1.08 0.00", "Si 1.65 0.70 0.00"]}, "Bader_charges_and_volumes_in_HSE06": "O -1.72 e and 12.5 Å³; the perfect host's N -2.39 e and 15.7 Å³; the perfect host's Si +3.19 e and 3.2 Å³", "elastic_dipole_eV": {"HSE06": [-1.9, -1.9, -1.8, 0.0, 0.0, 0.0], "DD-r²SCAN": [-2.1, -2.1, -2.1, 0.0, 0.0, 0.0], "r²SCAN": [-1.8, -1.8, -1.8, 0.0, 0.0, 0.0]}, "relaxation_volume_Å3": {"HSE06": -1.2, "DD-r²SCAN": -1.3, "r²SCAN": -1.2}, "relaxation_volume_with_the_Fermi_level_at_the_conduction_band_Å3": {"HSE06": 1.1, "DD-r²SCAN": 1.0, "r²SCAN": 1.2}, "slopes_of_the_formation_energy": {"meV_per_%_of_biaxial_strain": {"(0 0 1)": {"HSE06": 31, "DD-r²SCAN": 34, "r²SCAN": 29}}, "meV_per_%_of_strain_under_uniaxial_stress": {"[1 0 0], [1 1 0], [0 1 0]": {"HSE06": 9, "DD-r²SCAN": 10, "r²SCAN": 9}}}}, {"charge": -1, "net_spin_μB": 0, "structure_in_HSE06": {"point_group_within_0.1_Å": "m", "in_words": "One O has 2 Si at 1.63 Å, and lies 0.22 Å from a site of N, which in the perfect crystal has 3 neighbours at a mean 1.73 Å. One Si lies between the sites, with 3 N at 1.81 to 1.88 Å. A site of Si, which in the perfect crystal has 4 neighbours at a mean 1.73 Å, is empty, with 3 N at 1.77 to 1.81 Å and 1 O at 1.94 Å from its middle.", "nearest_atoms_Å": ["Si 1.41 -0.85 0.00", "O -1.48 1.01 0.00", "Si -1.12 2.60 0.00", "Si -2.91 0.22 0.00", "N 0.25 -1.18 -1.44", "N 0.25 -1.18 1.44", "N 1.48 0.97 0.00"]}, "Bader_charges_and_volumes_in_HSE06": "O -1.68 e and 13.7 Å³; Si +1.69 e and 13.2 Å³", "elastic_dipole_eV": {"HSE06": [1.1, 9.6, -2.6, 0.0, 0.0, 0.7], "DD-r²SCAN": [1.0, 10.2, -3.2, 0.0, 0.0, 1.0], "r²SCAN": [1.1, 10.1, -2.9, 0.0, 0.0, 0.8]}, "relaxation_volume_Å3": {"HSE06": 1.8, "DD-r²SCAN": 1.7, "r²SCAN": 1.9}, "relaxation_volume_with_the_Fermi_level_at_the_conduction_band_Å3": {"HSE06": -0.4, "DD-r²SCAN": -0.5, "r²SCAN": -0.4}, "slopes_of_the_formation_energy": {"meV_per_%_of_biaxial_strain": {"(0 0 1)": {"HSE06": -118, "DD-r²SCAN": -125, "r²SCAN": -123}}, "meV_per_%_of_strain_under_uniaxial_stress": {"[1 0 0]": {"HSE06": 27, "DD-r²SCAN": 30, "r²SCAN": 28}, "[1 1 0]": {"HSE06": -72, "DD-r²SCAN": -81, "r²SCAN": -77}, "[0 1 0]": {"HSE06": -56, "DD-r²SCAN": -57, "r²SCAN": -57}}}}], "levels": [{"transition": "(+1/-1)", "above_the_valence_band_eV": {"HSE06": 3.95, "DD-r²SCAN": 4.59, "r²SCAN": 3.32}, "growth_of_its_distance_from_the_valence_band_meV_per_GPa": {"HSE06": 9, "DD-r²SCAN": 9, "r²SCAN": 9}, "growth_of_its_distance_from_the_conduction_band_meV_per_GPa": {"HSE06": 5, "DD-r²SCAN": 5, "r²SCAN": 5}}], "agreement_of_the_methods": "Each of the defect's volumes and slopes has 3 methods. Of the 11 that aren't close to zero, they agree on every sign, and their range is a median 8% of the largest size. They agree on the order of the charges' volumes.", "series_in_HSE06": {"hydrostatic_pressure": {"volume_change_%": [-1.5, 0.0, 1.5], "pressure_GPa": [3.96, 0.0, -3.74], "band_gap_eV": [5.837, 5.784, 5.731], "charge_+1": {"change_in_formation_energy_meV": [-28, 0, 26], "the_same_at_the_conduction_band_meV": [25, 0, -27], "mean_distance_from_O_to_its_3_nearest_Si_Å": [1.784, 1.795, 1.807]}, "charge_-1": {"change_in_formation_energy_meV": [36, 0, -50], "mean_distance_from_O_to_its_2_nearest_Si_Å": [1.627, 1.631, 1.636]}, "(+1/-1)_above_the_valence_band_eV": [3.982, 3.95, 3.912]}, "biaxial_strain_on_(0 0 1)": {"strain_%": [-2.0, -1.0, 0.0, 1.0, 2.0], "stress_GPa": [-12.24, -6.02, 0.0, 5.8, 11.34], "volume_change_per_unit_strain": 1.59, "band_gap_eV": [5.433, 5.61, 5.784, 5.918, 5.763], "rise_of_the_valence_top_beyond_its_mean_slope_meV": [2, 1, 0, 1, 4], "charge_+1": {"change_in_formation_energy_meV": [-76, -34, 0, 26, 45], "the_same_at_the_conduction_band_meV": [-427, -207, 0, 160, 24], "mean_distance_from_O_to_its_3_nearest_Si_Å": [1.762, 1.778, 1.795, 1.813, 1.832]}, "charge_-1": {"change_in_formation_energy_meV": [163, 99, 0, -132, -299], "mean_distance_from_O_to_its_2_nearest_Si_Å": [1.618, 1.625, 1.631, 1.638, 1.645]}, "(+1/-1)_above_the_valence_band_eV": [4.069, 4.016, 3.95, 3.871, 3.778]}, "uniaxial_stress_along_[1 0 0]_unless_another_is_named": {"strain_%": [-1.0, 0.0, 1.0], "stress_GPa": [-3.38, 0.0, 3.43], "volume_change_per_unit_strain": 0.46, "band_gap_eV": [5.732, 5.784, 5.831], "charge_+1": {"change_in_formation_energy_meV": [-8, 0, 9], "the_same_at_the_conduction_band_meV": [-59, 0, 56], "mean_distance_from_O_to_its_3_nearest_Si_Å": [1.79, 1.795, 1.8]}, "charge_-1": {"direction": ["[1 0 0]", null, "[1 1 0]"], "change_in_formation_energy_meV": [-35, 0, -70], "mean_distance_from_O_to_its_2_nearest_Si_Å": [1.629, 1.631, 1.635]}, "(+1/-1)_above_the_valence_band_eV": [3.936, 3.95, 3.91]}}, "run_times": ["HSE06 relaxation and search for lower states of the perfect supercell, in the DFT code (168 atoms): 25 s on one H200.", "HSE06 relaxation and search for lower states, in the DFT code, 2 runs (168 atoms): 32 to 36 s each on one H200.", "HSE06 relaxations and searches for lower states under strain of the perfect supercell, in the DFT code, 3 runs (168 atoms): 36 to 72 s each on one H200.", "HSE06 relaxations and searches for lower states under strain, in the DFT code, 2 runs (168 atoms): 135 to 168 s each on one H100.", "HSE06 relaxations and searches for lower states under strain of the perfect supercell, in the DFT code (168 atoms): 38 s on one H100.", "DD-r²SCAN relaxation and search for lower states of the perfect supercell, in the DFT code (168 atoms): 33 s on one H100.", "DD-r²SCAN relaxation and search for lower states, in the DFT code, 2 runs (168 atoms): 30 to 72 s each on one H200.", "r²SCAN relaxation and search for lower states of the perfect supercell, in the DFT code (168 atoms): 95 s on 8 vCPUs (AMD EPYC).", "r²SCAN relaxation and search for lower states, in the DFT code, 2 runs (168 atoms): 100 to 130 s each on 8 vCPUs (AMD EPYC)."]}